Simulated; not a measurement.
{"what": "One O atom of 5 eV hits bare Cu(111), along the normal, as an ion from a plasma would", "aimed_at": "point 1 of an evenly scattered sequence", "series": "Other records change one of the energy, the projectile, the angle, the aim and the surface.", "method": "Born–Oppenheimer dynamics on r²SCAN forces from plane-wave PAW DFT in VASP, at a cutoff of 400 eV, with the PAW files Cu and O_GW_new, the Γ point, Gaussian smearing of 0.2 eV and no dipole correction. Our script moved the atoms by velocity Verlet, with a varying time step. The slab was relaxed in r²SCAN, to forces of 0.03 eV/Å, and starts at rest, with no thermal or zero-point motion. The O arrives as a neutral atom with 5 eV far from the surface, and stands for an ion that has been neutralised on its way in. It starts 1.0 Å beyond a bond's length, without spin, which the metal would soon quench, and at the speed that gives the total energy of the spin-polarised atom far away. The atoms at the slab's back are on weak springs, with friction and a mass of at least 16 daltons, so that they take up the shock as a deep solid would. Atoms over 5.2 Å to the side of the first contact have a weaker friction, which takes up what would have spread sideways, unless the projectile has touched them or they're off their sites. Spin-polarised states are tried as atoms come loose, but only for H and for those with two or more unpaired electrons when free, and not always for fast ones, which can be taken out from 1 Å beyond a bond's length. If a trial's state is lower, and the atom or group that gains the moment is loose, that gets the difference back as motion, having been pulled back by too high a state. Otherwise the difference is lost. Whatever comes clear of the slab is taken out of the cell, and its energy is corrected for the rest of its way by calculating it and the slab apart. The run ends 60 fs after the last atom had 1 eV or was on its way out, or at a limit of time or steps. It goes on for up to 510 fs after the hardest collision while a halogen, or a projectile heavier than He, is driven in and most of the energy is potential, since it may then rebound. If a bond has changed, an atom other than H is over 2 Å from its place, or the slab has gained or lost an atom, it's then relaxed with its back held, which is a sudden quench.", "surface": "The slab was cut from the bulk crystal, with 5 atomic layers. The lowest 2 are held at the bulk's places. For this impact it was repeated sideways, to 2.58 times the area. The cell is Cu₁₅₅, over 170 Å², and 8.2 Å thick. Here only 31 atoms count as its back, and the rest are free.", "known_errors": "This is one trajectory, and no yield or mean. The first collision changes smoothly with the aim and the energy, but what leaves and what damage stays can change wholly with a shift of a few tenths of an Å, as a real surface's vibrations would bring. The surface is undamaged, where one under a plasma is soon disordered. The electrons stay in their ground state, so an ion's neutralisation energy and any heating of the electrons are left out. Along the part of its path that lies no more than 1 Å outside the slab, Lindhard and Scharff's formula puts the projectile's loss to them at 0.2 eV (4% of its energy), which is only a rough guide for so slow an atom. The usual cells' sizes and frictions were tested with the learned potential NEP89 and a ZBL repulsion, on 780 impacts of Ar at 25 to 75 eV on 13 surfaces, against cells of about 800 to 1,500 atoms, which for the amorphous ones were wider but no deeper. The projectile's fate was the same in 97%, and the energy that it kept differed by a mean 0.4% of the impact's. Where either cell lost an atom off its top, both lost as many in about 70%. The counts of broken bonds differed by 28% of their mean. This sort of impact hasn't been checked against measurements.", "doubts": ["Some of these results are doubtful; see the notes after them."], "depths": "Depths count down from the host's top, which is the highest atom of its own elements in the slab at rest, outside any loose molecule, and are negative above that. Bonds are judged by distance.", "first_atoms_near_the_line_of_flight_in_r²SCAN": [{"atom": "Cu", "depth_Å": 0.0, "off_the_line_by_Å": 0.71, "bonded_to": "9 Cu", "its_shortest_bond_Å": 2.51, "Bader_charge_e": -0.03}, {"atom": "Cu", "depth_Å": 0.0, "off_the_line_by_Å": 1.9, "bonded_to": "9 Cu", "its_shortest_bond_Å": 2.51, "Bader_charge_e": -0.03}, {"atom": "Cu", "depth_Å": 0.0, "off_the_line_by_Å": 1.96, "bonded_to": "9 Cu", "its_shortest_bond_Å": 2.51, "Bader_charge_e": -0.03}, {"atom": "Cu", "depth_Å": 2.08, "off_the_line_by_Å": 0.74, "bonded_to": "12 Cu", "its_shortest_bond_Å": 2.51, "Bader_charge_e": 0.03}], "outcome_in_r²SCAN": "The O stays, and once relaxed lies 1.3 Å above the host's top, bonded to 3 Cu (1.89 to 1.90 Å). Nothing leaves within 277 fs. Once relaxed, the slab's remaining atoms are within 0.2 Å of their places, and no bond between them is broken or new.", "the_trajectory_in_r²SCAN": {"fs": 277, "steps": 189, "the_projectile's_greatest_depth_Å": -0.93, "its_closest_approaches_Å": {"Cu": 1.32}, "greatest_kinetic_energy_of_one_of_the_slab's_atoms_eV": {"Cu": {"in_the_trajectory": 2.91, "from_a_head-on_collision_of_two_free_atoms": 3.21}}, "where_the_energy_is_at_the_end_eV": {"the_motion_of_all_that_left": 0.0, "the_motion_of_all_that_stayed": 3.26, "potential_energy": 0.34, "taken_up_by_friction": 1.02, "lost_by_the_total's_error": 0.38}, "some_steps": {"columns": ["fs", "the projectile's depth, Å", "its kinetic energy, eV", "its nearest atom, Å", "the slab's kinetic energy, eV", "the potential energy, eV"], "rows": [[1.2, -2.81, 4.83, "Cu 2.90", 0.0, 0.17], [9.0, -2.17, 6.28, "Cu 2.28", 0.02, -1.67], [15.8, -1.54, 7.88, "Cu 1.67", 0.05, -3.32], [22.2, -1.05, 2.77, "Cu 1.32", 0.8, 1.12], [24.7, -1.0, 4.21, "Cu 1.44", 2.14, -1.79], [32.5, -1.05, 5.53, "Cu 1.66", 2.79, -3.73], [40.4, -1.22, 5.55, "Cu 1.73", 2.32, -3.27], [47.9, -1.45, 5.72, "Cu 2.00", 1.64, -2.77], [89.8, -1.71, 4.71, "Cu 2.01", 1.16, -1.31], [133.6, -1.77, 3.35, "Cu 1.88", 1.71, -0.61], [184.5, -1.14, 4.55, "Cu 1.63", 2.23, -2.52], [271.0, -2.27, 0.45, "Cu 2.00", 2.47, 0.78]]}}, "the_hardest_collision": {"about": "The step with the greatest force on the projectile, before anything had left. Its potential energy counts from the slab at rest and the projectile far away, and is a single point in each method on r²SCAN's structures. ", "fs": 22.2, "depth_Å": -1.05, "nearest_atom": "Cu", "distance_Å": 1.32, "r²SCAN_force_eV_per_Å": 32.8, "the_projectile's_kinetic_energy_eV": 2.77, "potential_energy_eV": {"r²SCAN": 1.11, "r²SCAN+rVV10": 1.01, "PBEsol": 0.38, "RPBE": 1.69}, "the_methods'_spread": "1.31 eV, which is 26% of the impact's energy"}, "afterwards": {"about": "The slab was relaxed in r²SCAN to forces of 0.06 eV/Å, which can leave a few tenths of an eV of strain. The lasting energy is that of this slab over the untouched slab's and the free projectile's. The other methods' are single points on r²SCAN's structures. One k-point couples the damage to its periodic images, so each method's value includes +0.23 eV, by which a shifted 2×2 mesh changes r²SCAN's on the same structures.", "lasting_energy_eV (negative is downhill)": {"r²SCAN": -4.37, "r²SCAN+rVV10": -4.45, "PBEsol": -4.88, "RPBE": -3.99}, "methods_on_its_sign": "they agree", "the_projectile's_place": "9.47 -0.05 1.29"}, "starting_structure": {"about": "36 atoms at and beneath the first contact, relaxed in r²SCAN. All places are in Cartesian Å, with x and y from the aim, and z from the host's top. The line of flight crosses x = y = 0 at z = 2.00.", "cell": [[13.081, 5.035, 0.0], [-10.901, 8.811, 0.0], [0.0, 0.0, 22.2]], "atoms": ["Cu -0.71 -0.04 0.00", "Cu 1.46 1.22 0.00", "Cu 1.47 -1.31 0.00", "Cu -0.72 2.47 0.00", "Cu -0.72 -2.56 0.00", "Cu -2.90 1.22 0.00", "Cu -2.89 -1.30 0.00", "Cu 3.65 -0.04 0.00", "Cu 1.47 3.74 0.00", "Cu 1.47 -3.82 0.00", "Cu 3.65 2.48 0.00", "Cu 3.65 -2.56 0.00", "Cu -2.90 3.74 0.00", "Cu -2.89 -3.82 0.00", "Cu -0.71 4.99 0.00", "Cu -5.08 -0.04 0.00", "Cu -0.71 -5.07 0.00", "Cu 0.74 -0.04 -2.08", "Cu -1.44 1.22 -2.08", "Cu -1.44 -1.30 -2.08", "Cu 0.74 2.48 -2.08", "Cu 0.74 -2.56 -2.08", "Cu 2.92 1.22 -2.08", "Cu 2.92 -1.30 -2.08", "Cu -3.61 -0.04 -2.08", "Cu -1.44 3.74 -2.08", "Cu -1.44 -3.82 -2.08", "Cu -3.62 2.47 -2.08", "Cu -3.63 -2.56 -2.08", "Cu 2.92 3.74 -2.08", "Cu 0.01 1.22 -4.16", "Cu 0.01 -1.30 -4.15", "Cu -2.17 -0.04 -4.16", "Cu 2.20 -0.04 -4.16", "Cu -2.16 2.48 -4.16", "Cu 2.19 2.48 -4.15"]}, "notes_on_the_results": {"doubts": ["The total energy fell by up to 0.45 eV (9% of the impact's energy).", "At its start the potential energy was already 0.35 eV (7% of the impact's energy) above that of the slab and the projectile apart, as it lacked its spin."]}, "run_times": ["r²SCAN relaxation in VASP (155 atoms): 2,697 s on 32 vCPUs (Intel Xeon).", "single points of a free atom or molecule in VASP, in several spin states (r²SCAN) (1 atoms): 85 s on 16 vCPUs (AMD EPYC).", "a leg of a r²SCAN trajectory in VASP, 4 runs (156 atoms): 8,952 to 12,433 s each on 32 vCPUs (AMD EPYC, Intel Xeon).", "r²SCAN relaxation in VASP, after an impact (156 atoms): 4,882 s on 32 vCPUs (Intel Xeon).", "single points in VASP (r²SCAN, r²SCAN+rVV10, PBEsol, RPBE), 3 runs (155 to 156 atoms): 1,255 to 1,812 s each on 32 vCPUs (AMD EPYC, Intel Xeon).", "single points of a free atom or molecule in VASP, in several spin states (r²SCAN, r²SCAN+rVV10, PBEsol, RPBE) (1 atoms): 234 s on 16 vCPUs (AMD EPYC).", "single point in VASP (r²SCAN), 2 runs (155 to 156 atoms): 2,319 to 2,909 s each on 32 vCPUs (AMD EPYC).", "r²SCAN single point in VASP, with Bader's charges by critic2 (155 atoms): 992 s on 32 vCPUs (Intel Xeon)."]}